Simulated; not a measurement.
{"formula": "Ta5Ga2Sb", "space_group": "Fmmm", "property": "plasma frequency and Fermi velocity", "method": {"name": "r²SCAN", "program": "The DFT code and BoltzTraP2 26.3.1", "known_error": "In our tests on 28 metals, its plasma frequencies missed the measured ones by 13% in the median and were mostly too high, most of all in the magnets Fe and FeSn, at 1.7 and 2.6 times the measured."}, "notes": ["BoltzTraP2 interpolated the bands from 2419 irreducible k-points. The sums over the Fermi surface are at 300 K, without spin–orbit coupling. The plasma frequency is Drude's, unscreened. All electrons are taken to have one mean free path λ, which isn't calculated. Correlations that make electrons heavier are left out."], "structure": {"cell": {"a": 5.159, "b": 14.564, "c": 14.728}, "sites": [["Ta", "8g", 0.2475, 0, 0], ["Ta", "16m", 0, 0.1052, 0.1714], ["Ta", "16m", 0, 0.181, 0.3992], ["Ga", "8f", 0.25, 0.25, 0.25], ["Ga", "8h", 0, 0.1653, 0], ["Sb", "8i", 0, 0, 0.3309]], "relaxed_in": "r²SCAN", "starting_structure": "a guess, made by putting other elements into another crystal's structure, and relaxing or resizing it with learned potentials"}, "values": {"plasma_frequency_eV": 2.95, "rms_fermi_velocity_1e5_m_per_s": 3.34, "resistivity_times_mean_free_path_1e-16_ohm_m2": 20.1, "lowest_plasma_frequency_eV": 2.48, "highest_plasma_frequency_eV": 3.55, "resistivity_times_mean_free_path_along_best_axis_1e-16_ohm_m2": 14.7, "resistivity_times_mean_free_path_along_worst_axis_1e-16_ohm_m2": 25.9}, "ground_state": {"method": "r²SCAN", "program": "dft", "energy_above_hull_meV_per_atom": 29, "magnetic_order": "none"}, "notes_on_the_results": {"notes": ["The plasma frequency is 3.55 eV along a, 2.72 along c and 2.48 along b, with a root mean square of 2.95. On their own k-mesh, these sums have 0.52 states per eV and atom at the Fermi level.", "The resistivity times λ is 14.7 × 10⁻¹⁶ Ω m² along a, 23.2 along c and 25.9 along b, with a harmonic mean of 20.1."]}, "run_times": {"this_property": ["r²SCAN single point with band energies, 10 runs (16 atoms, 160 k-points): from 14 s (bands at 69 k-points) to 1.7 min (bands at 938 k-points) on 16 vCPUs, summing to 8.3 min.", "BoltzTraP2, band interpolation and Boltzmann transport, 5 runs (16 atoms, 7 bands): from 3 s (69 irreducible k-points) to 40 s (2,419 irreducible k-points) on 4 vCPUs (AMD EPYC), summing to 56 s.", "Together these used 2.3 vCPU-hours."]}}